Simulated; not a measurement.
{"material": "Pn-3m SiC₂N₄(110) on Fm-3m CeO₂(110)", "family": "junctions of semiconductors and insulators", "design": {"substrate": "CeO2", "film": "SiC2N4", "fit": 1}, "method": "Our DFT code. r²SCAN+rVV10 with PAW at 480 eV and a dipole correction, on two stoichiometric slabs that meet at one interface, in vacuum. A metal's slab is about 12 Å thick, and another's about 18 to 22 Å, or less in the densest crystals. The learned potential PET-MAD, with D3, thins the strained film, relaxes each slab's far face, and searches the placings of a few stored endings. It moves a magnetic metal, and some other magnets, only as a whole, and those thin as a usual metal does. For up to three pairs of endings, DFT then relaxes up to 6 Å on each side of the interface, with the rest of the film rigid, and the same atoms of each slab alone. The values are those of the pair with the highest work of separation less the cost of its two cuts, which is the potential's less what the bare slabs gain in DFT. Band edges are the unstrained bulk crystals' in HSE06, plus spin–orbit shifts from r²SCAN in VASP where an element is as heavy as Cu (in a magnet, only with Se, Br, Te or I). They are lined up by the atoms' potentials in each slab's middle, and followed to the interface along any field there. Where a metal's carriers enter r²SCAN's own bands, they are read just behind the relaxed atoms. The crystals were relaxed once beforehand in VASP's r²SCAN+rVV10, and PET-MAD ranked their faces.", "check_against_measurements": {"summary": "The valence offsets were compared with published measurements on 103 pairs, whatever face was measured, and the conduction offsets on 40, many of them derived from measured gaps. They were 0.91 and 0.93 eV off (root mean square). Half of the valence offsets were within 0.38 eV, but 19 missed by over 1 eV, and the worst by 3.9 eV. Sorted afterwards, those with a face that is said to be made neutral by a partly filled plane, or with a warning of a field, did no better than predicting no change, and those with a gap of over 6 eV were about 1.2 eV off. The work and the dipole are unchecked. About a fifth of the library was added after this comparison: most of its magnets, ordered alloys and semimetals, every crystal of over 24 atoms, and those with Pr, Nd or a noble gas.", "properties": {"valence offset": {"bar": "missed, with a mean error in a change of 0.92 eV, against a bar of 0.35 and 1.76 for predicting no change", "least_change_taken_as_resolved": "0.95 eV"}, "conduction offset": {"bar": "missed, with a mean error in a change of 0.70 eV, against a bar of 0.35 and 1.42 for predicting no change", "least_change_taken_as_resolved": "0.95 eV"}}}, "no_result": "In the learned potential PET-MAD the two crystals' atoms mix at once, so the search found no abrupt interface.", "run_times": ["r²SCAN+rVV10 potentials and edges of a bulk crystal in our DFT code (14 atoms): 5 s on 16 vCPUs (AMD EPYC).", "HSE06 band edges of a bulk crystal in our DFT code (14 atoms): 7 s on 16 vCPUs (AMD EPYC).", "r²SCAN+rVV10 potentials and edges of a bulk crystal in our DFT code (3 atoms): 14 s on 16 vCPUs (AMD EPYC).", "HSE06 band edges of a bulk crystal in our DFT code (3 atoms): 74 s on 16 vCPUs (AMD EPYC)."]}